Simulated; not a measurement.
{"material": "R-3m Bi(0001) on Pnma Sb₂S₃(100)", "family": "metals on semiconductors and insulators", "design": {"substrate": "Sb2S3", "film": "Bi", "fit": 1}, "method": "One abrupt interface between two stoichiometric slabs in vacuum, at 0 K, with the film strained to the substrate. Indices are on the axes of each space group's standard setting. Each crystal was relaxed beforehand in r²SCAN+rVV10 in VASP. The learned potential PET-MAD ranked its faces and endings, and with D3 chose the arrangement, and but for magnetic metals and some other magnets set the film's thinning and inner displacements and each slab's far face, which DFT holds as they are. r²SCAN+rVV10 in our DFT code (PAW, 480 eV, dipole correction) relaxed up to 6 Å on each side of the interface, and the same atoms of each slab alone, for up to three pairs of endings. The values are those of the pair with the highest work of separation less the cost of its two cuts, which is the potential's less what the bare slabs gain in DFT. Band edges are those of the unstrained bulk crystals in HSE06, plus any spin–orbit shift from r²SCAN in VASP, lined up by the atoms' potentials in each slab's middle, and followed to the interface along any field there.", "check_against_measurements": {"summary": "The barriers were compared with published measurements on 249 pairs, whatever face was measured and with a pair's two barriers related by its measured gap, and were 0.45 eV off for electrons and 0.53 for holes (root mean square), with the largest misses on wide gaps. Their differences between two substrates under one metal beat predicting none, though for electrons only narrowly without the gaps of over 5 eV, but those between two metals on one substrate didn't: they were 0.44 eV off against 0.38, though 70% of those measured at 0.2 eV or more had the right sign. The works were compared with those of 62 pairs, mostly from liquid drops on ceramics or glass and then raised by 28% (the median by which the solid metals' calculated surface energies exceed their liquids' measured surface tensions), and were 0.76 J/m² too high on average, most of all on nitrides, SiC and diamond, and their differences were worse than predicting none (1.04 against 0.54 J/m²). The dipole is unchecked. Where two metals' barriers were calculated to differ by 0.65 eV or more, the measured difference was typically a third of that, so a ranking of metals is the calculation's, and may not hold in real contacts. The 25 electron barriers that were calculated at 0.6 eV or less, with 1.5 eV or more for holes, were 0.5 eV too low on average. About a fifth of the library was added after this comparison: most of its magnets, ordered alloys and semimetals, every crystal of over 24 atoms, and those with Pr, Nd or a noble gas. Eleven electron barriers with those metals, seven of them Cr's, were then 0.77 eV off, or 0.43 without Cr on BN, which was 2.2 eV too low. Three more were stopped unfinished.", "properties": {"electron barrier": {"bar": "missed, with an error in a change of substrate of 0.63 eV, against a bar of 0.40 and 1.31 for predicting no change", "least_change_taken_as_resolved": "0.65 eV"}, "hole barrier": {"bar": "missed, with an error in a change of substrate of 0.80 eV, against a bar of 0.40 and 1.71 for predicting no change", "least_change_taken_as_resolved": "0.8 eV"}}, "failed": {"a barrier's change between two metals on one substrate": "an error of 0.44 eV, against a bar of 0.40 and 0.38 for predicting no change", "work of separation": "an error in a change of 1.04 J/m², against a bar of 0.45 and 0.54 for predicting no change"}}, "known_limit": "Against measurements of liquid metals on crystals with a gap, this method's works of separation did worse than predicting no change. They are those of ideal, clean faces, and can be many times the measured ones, above all on diamond, SiC and nitrides.", "warnings": ["Nothing tests how far the two crystals would react in time, or whether this interface could be grown. Other faces, endings or oxygen contents can give very different values."], "caution": "Some of these results are doubtful; see the notes after them.", "substrate": {"formula": "Sb2S3", "space_group": "Pnma", "lattice_lengths_A": [11.443, 3.839, 11.22], "face": "(100)", "cells_in_the_ending": 1, "outer_planes_before_relaxing": "S, SbS at 0.8 Å, SbS at 1.9 Å, SbS at 2.8 Å", "on_the_relaxed_bare_face": "each element's outermost atom lies at a depth of 0.0 Å for S and 0.7 Å for Sb", "hse06_gap_eV": 1.78, "r2scan_rvv10_gap_without_spin_orbit_coupling_eV": 1.47, "spin_orbit_coupling_included": true, "bare_ionisation_energy_eV": 5.78, "bare_electron_affinity_eV": 4.0}, "film": {"formula": "Bi", "space_group": "R-3m", "lattice_lengths_A": [4.524, 4.524, 12.052], "face": "(0001)", "cells_in_the_ending": 1, "outer_planes_before_relaxing": "Bi, Bi at 1.6 Å", "note": "The lattice lengths are the unstrained crystal's, and the bare levels the strained film's.", "bare_work_function_eV": 4.02}, "fit": "5 cells of Bi(0001) on 2 of Sb₂S₃(100), with [10-10] along [010], in 86.1 Å² and 110 atoms; the film is strained by −0.8% and −2.0% in the plane and +2.2% along its normal", "values": {"electron_barrier_eV": 0.25, "hole_barrier_eV": 1.54, "work_of_separation_J_per_m2": 0.27, "shortest_distance_across_A": 3.44, "interface_dipole_eV": -0.23}, "standard_errors": {}, "definitions": {"electron_barrier_eV": "The substrate's conduction edge less the Fermi level.", "hole_barrier_eV": "The Fermi level less the substrate's valence edge.", "work_of_separation_J_per_m2": "The energy to part the interface into two relaxed slabs, with the film still strained.", "shortest_distance_across_A": "The shortest distance between an atom of the substrate and one of the film.", "interface_dipole_eV": "How far joining raises the film's levels against the substrate's, from where a common vacuum level puts them."}, "search": ["the learned potential PET-MAD, with D3's dispersion, relaxed 32 placings, and has a work of separation of 0.30 J/m² for this one", "Sb₂S₃ ends, before relaxing and in one cell of its face, in S, SbS at 0.8 Å, SbS at 1.9 Å, SbS at 2.8 Å", "Bi ends, before relaxing and in one cell of its face, in Bi, Bi at 1.6 Å"], "other_endings": [], "bonding": "shortest distance across 3.44 Å (Bi–S, the film's atom first); contacts within 1.17 times their covalent radii and 0.7 Å of both atoms' shortest: none", "structure": {"cell_A": [[-7.678, 0.0, 0.0], [-3.839, -11.22, 0.0], [0.0, 0.0, 48.0]], "symbols": "S Sb S S Sb Sb S S Sb S S Sb S S Sb Sb S S Sb S S Sb S S Sb Sb S S Sb S S Sb S S Sb Sb S S Sb S S Sb S S Sb Sb S S Sb S S Sb S S Sb Sb S S Sb S S Sb S S Sb Sb S S Sb S S Sb S S Sb Sb S S Sb S Bi Bi Bi Bi Bi Bi Bi Bi Bi Bi Bi Bi Bi Bi Bi Bi Bi Bi Bi Bi Bi Bi Bi Bi Bi Bi Bi Bi Bi Bi", "substrate_atoms": 80, "positions_from_the_learned_potential_A": [[-6.73, -9.14, 6.77], [-4.81, -10.79, 7.46], [-4.81, -6.27, 7.51], [-6.72, -1.45, 8.58], [-6.73, -7.39, 8.7], [-4.8, -3.62, 9.45], [-4.8, -9.91, 9.73], [-6.72, -4.97, 10.48], [-6.73, -0.42, 10.82], [-4.8, -2.2, 11.5], [-6.72, -7.75, 12.5], [-4.8, -6.0, 13.15], [-4.8, -10.54, 13.42], [-6.72, -4.24, 14.27], [-6.72, -9.27, 14.52], [-4.8, -1.95, 15.17], [-4.8, -6.98, 15.42], [-6.72, -0.68, 16.26], [-6.72, -5.22, 16.54], [-4.8, -3.47, 17.19], [-6.72, -9.08, 18.22], [-4.8, -10.83, 18.87], [-4.8, -6.29, 19.14], [-6.72, -1.37, 19.99], [-6.72, -7.56, 20.24], [-4.8, -3.66, 20.89], [-4.8, -9.85, 21.14], [-6.72, -4.93, 21.99], [-6.72, -0.39, 22.26], [-4.8, -2.14, 22.91], [-6.72, -7.76, 23.96], [-4.79, -5.98, 24.57], [-4.81, -10.54, 24.94], [-6.72, -4.24, 25.65], [-6.72, -9.23, 25.99], [-4.79, -1.79, 26.66], [-4.78, -6.98, 26.85], [-6.72, -0.63, 27.81], [-6.73, -5.18, 27.93], [-4.81, -3.51, 28.6], [-10.57, -9.14, 6.77], [-8.65, -10.79, 7.46], [-8.65, -6.27, 7.51], [-2.88, -1.45, 8.58], [-2.89, -7.39, 8.7], [-8.64, -3.62, 9.45], [-8.64, -9.91, 9.73], [-2.88, -4.97, 10.48], [-2.89, -0.42, 10.82], [-0.97, -2.2, 11.5], [-2.88, -7.75, 12.5], [-8.64, -6.0, 13.15], [-8.64, -10.54, 13.42], [-2.88, -4.24, 14.27], [-10.56, -9.27, 14.52], [-0.96, -1.95, 15.17], [-8.64, -6.98, 15.42], [-2.88, -0.68, 16.26], [-2.88, -5.22, 16.54], [-8.64, -3.47, 17.19], [-10.56, -9.08, 18.22], [-8.64, -10.83, 18.87], [-8.64, -6.29, 19.14], [-2.88, -1.37, 19.99], [-2.88, -7.56, 20.24], [-8.64, -3.66, 20.89], [-8.64, -9.85, 21.14], [-2.88, -4.93, 21.99], [-2.88, -0.39, 22.26], [-0.96, -2.14, 22.91], [-2.88, -7.77, 23.93], [-8.63, -5.96, 24.58], [-8.63, -10.54, 24.94], [-2.88, -4.24, 25.66], [-10.56, -9.2, 25.97], [-0.98, -1.8, 26.66], [-8.65, -6.98, 26.85], [-2.89, -0.64, 27.87], [-2.89, -5.24, 27.9], [-8.64, -3.5, 28.6], [-8.15, -6.89, 41.23], [-9.42, -9.13, 39.6], [-6.84, -9.14, 37.02], [-8.11, -6.9, 35.4], [-1.66, -0.14, 32.82], [-6.75, -9.15, 31.14], [-4.32, -9.13, 41.23], [-1.75, -0.15, 39.6], [-6.84, -0.17, 37.02], [-4.27, -9.15, 35.4], [-5.52, -2.38, 32.9], [-6.77, -0.2, 31.18], [-8.15, -2.4, 41.23], [-1.75, -4.64, 39.6], [-6.84, -4.66, 37.02], [-8.12, -2.41, 35.4], [-5.5, -6.97, 32.87], [-6.8, -4.68, 31.38], [-4.32, -0.16, 41.23], [-5.58, -2.4, 39.6], [-3.0, -2.41, 37.02], [-4.28, -0.16, 35.39], [-1.75, -4.65, 32.89], [-2.97, -2.38, 31.23], [-4.32, -4.64, 41.23], [-5.58, -6.89, 39.6], [-3.0, -6.9, 37.02], [-4.27, -4.65, 35.41], [-9.32, -9.15, 32.76], [-2.96, -6.87, 31.19]], "relaxed_positions_A": [[-6.73, -9.14, 6.77], [-4.81, -10.79, 7.46], [-4.81, -6.27, 7.51], [-6.72, -1.45, 8.58], [-6.73, -7.39, 8.7], [-4.8, -3.62, 9.45], [-4.8, -9.91, 9.73], [-6.72, -4.97, 10.48], [-6.73, -0.42, 10.82], [-4.8, -2.2, 11.5], [-6.72, -7.75, 12.5], [-4.8, -6.0, 13.15], [-4.8, -10.54, 13.42], [-6.72, -4.24, 14.27], [-6.72, -9.27, 14.52], [-4.8, -1.95, 15.17], [-4.8, -6.98, 15.42], [-6.72, -0.68, 16.26], [-6.72, -5.22, 16.54], [-4.8, -3.47, 17.19], [-6.72, -9.08, 18.22], [-4.8, -10.83, 18.87], [-4.8, -6.29, 19.14], [-6.72, -1.37, 19.99], [-6.72, -7.56, 20.24], [-4.8, -3.66, 20.89], [-4.8, -9.85, 21.14], [-6.72, -4.93, 21.99], [-6.72, -0.39, 22.26], [-4.8, -2.14, 22.91], [-6.72, -7.76, 23.95], [-4.8, -5.98, 24.58], [-4.81, -10.55, 24.91], [-6.73, -4.25, 25.66], [-6.72, -9.25, 25.97], [-4.79, -1.81, 26.64], [-4.78, -7.0, 26.84], [-6.72, -0.64, 27.78], [-6.73, -5.14, 27.98], [-4.83, -3.49, 28.6], [-10.57, -9.14, 6.77], [-8.65, -10.79, 7.46], [-8.65, -6.27, 7.51], [-2.88, -1.45, 8.58], [-2.89, -7.39, 8.7], [-8.64, -3.62, 9.45], [-8.64, -9.91, 9.73], [-2.88, -4.97, 10.48], [-2.89, -0.42, 10.82], [-0.97, -2.2, 11.5], [-2.88, -7.75, 12.5], [-8.64, -6.0, 13.15], [-8.64, -10.54, 13.42], [-2.88, -4.24, 14.27], [-10.56, -9.27, 14.52], [-0.96, -1.95, 15.17], [-8.64, -6.98, 15.42], [-2.88, -0.68, 16.26], [-2.88, -5.22, 16.54], [-8.64, -3.47, 17.19], [-10.56, -9.08, 18.22], [-8.64, -10.83, 18.87], [-8.64, -6.29, 19.14], [-2.88, -1.37, 19.99], [-2.88, -7.56, 20.24], [-8.64, -3.66, 20.89], [-8.64, -9.85, 21.14], [-2.88, -4.93, 21.99], [-2.88, -0.39, 22.26], [-0.96, -2.14, 22.91], [-2.88, -7.77, 23.92], [-8.63, -5.97, 24.59], [-8.63, -10.55, 24.9], [-2.88, -4.24, 25.66], [-10.56, -9.21, 25.96], [-0.98, -1.82, 26.64], [-8.67, -7.0, 26.84], [-2.89, -0.64, 27.84], [-2.89, -5.24, 27.91], [-8.62, -3.47, 28.61], [-8.16, -6.88, 41.24], [-9.43, -9.12, 39.6], [-6.85, -9.14, 37.02], [-8.12, -6.89, 35.39], [-1.67, -0.12, 32.87], [-6.76, -9.14, 31.15], [-4.32, -9.13, 41.24], [-1.75, -0.15, 39.6], [-6.85, -0.16, 37.02], [-4.27, -9.14, 35.4], [-5.51, -2.36, 32.92], [-6.78, -0.17, 31.22], [-8.16, -2.39, 41.24], [-1.75, -4.64, 39.6], [-6.85, -4.65, 37.02], [-8.12, -2.4, 35.39], [-5.5, -6.99, 32.9], [-6.78, -4.69, 31.4], [-4.32, -0.15, 41.24], [-5.59, -2.39, 39.6], [-3.01, -2.4, 37.02], [-4.28, -0.16, 35.39], [-1.74, -4.66, 32.91], [-2.95, -2.37, 31.26], [-4.32, -4.64, 41.24], [-5.59, -6.88, 39.6], [-3.01, -6.89, 37.02], [-4.28, -4.65, 35.4], [-9.32, -9.15, 32.83], [-2.95, -6.9, 31.21]], "largest_force_eV_per_A": 0.031}, "notes_on_the_results": {"warnings": ["Bi has few states at its Fermi level, which its faces, strain or doping can therefore move, and it's calculated without spin–orbit coupling."]}, "run_times": ["structure search with the learned potential PET-MAD and D3 (110 atoms): 264 s on 16 vCPUs (AMD EPYC).", "r²SCAN+rVV10 potentials and edges of a bulk crystal in our DFT code (20 atoms): 6 s on 16 vCPUs (AMD EPYC).", "HSE06 band edges of a bulk crystal in our DFT code (20 atoms): 18 s on 16 vCPUs (AMD EPYC).", "r²SCAN+rVV10 relaxation of a slab in our DFT code, 3 runs (30 to 110 atoms): 32 to 162 s each on 16 vCPUs (AMD EPYC, Intel Xeon).", "r²SCAN+rVV10 single point of a slab in our DFT code (110 atoms): 267 s on 60 vCPUs (Intel Xeon).", "r²SCAN+rVV10 single point of a slab in our DFT code, 2 runs (30 to 80 atoms): 102 to 315 s each on 16 vCPUs (Intel Xeon)."]}